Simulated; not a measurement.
{"formula": "Mo2B3", "space_group": "Cmcm", "property": "plasma frequency and Fermi velocity", "method": {"name": "r²SCAN", "program": "The DFT code and BoltzTraP2 26.3.1", "known_error": "In our tests on 28 metals, its plasma frequencies missed the measured ones by 13% in the median and were mostly too high, most of all in the magnets Fe and FeSn, at 1.7 and 2.6 times the measured."}, "notes": ["BoltzTraP2 interpolated the bands from 981 irreducible k-points. The sums over the Fermi surface are at 300 K, without spin–orbit coupling. The plasma frequency is Drude's, unscreened. All electrons are taken to have one mean free path λ, which isn't calculated. Correlations that make electrons heavier are left out."], "values": {"plasma_frequency_eV": 5.68, "rms_fermi_velocity_1e5_m_per_s": 5.44, "resistivity_times_mean_free_path_1e-16_ohm_m2": 8.84, "lowest_plasma_frequency_eV": 3.96, "highest_plasma_frequency_eV": 6.71, "resistivity_times_mean_free_path_along_best_axis_1e-16_ohm_m2": 6.56, "resistivity_times_mean_free_path_along_worst_axis_1e-16_ohm_m2": 17.3}, "structure": {"cell": {"a": 3.193, "b": 19.1, "c": 3.067}, "sites": [["Mo", "4c", 0, 0.0704, 0.25], ["Mo", "4c", 0, 0.8, 0.25], ["B", "4c", 0, 0.3835, 0.25], ["B", "4c", 0, 0.4771, 0.25], ["B", "4c", 0, 0.6698, 0.25]], "relaxed_in": "r²SCAN", "starting_structure": "a guess, made by putting other elements into another crystal's structure, and relaxing or resizing it with learned potentials"}, "ground_state": {"method": "r²SCAN", "program": "dft", "energy_above_hull_meV_per_atom": 89, "magnetic_order": "none"}, "notes_on_the_results": {"notes": ["The plasma frequency is 6.71 eV along c, 6.01 along a and 3.96 along b, with a root mean square of 5.68. On their own k-mesh, these sums have 0.39 states per eV and atom at the Fermi level.", "The resistivity times λ is 6.56 × 10⁻¹⁶ Ω m² along c, 7.75 along a and 17.3 along b, with a harmonic mean of 8.84."]}, "run_times": {"this_property": ["r²SCAN single point with band energies, 5 runs (10 atoms, 528 k-points): from 7 s (bands at 320 k-points) to 14 s (bands at 981 k-points) on 16 vCPUs (AMD EPYC), summing to 49 s.", "BoltzTraP2, band interpolation and Boltzmann transport, 3 runs (10 atoms, 7 bands): from 7 s (148 irreducible k-points) to 15 s (981 irreducible k-points) on 4 vCPUs (AMD EPYC), summing to 29 s.", "Together these used 15 vCPU-minutes."]}}